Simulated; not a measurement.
{"series": "Single impacts of H on a rearranged form of amorphous Al₂O₃ with F, along the normal, aimed at a point 0.1 Å from the highest Al atom", "what_changes": "the impact's energy", "about": "These values are gathered from the members' own records, and the series may have further members that aren't given here. A pair of members is compared in the methods that have both. The methods disagree on it if two put it in opposite orders, each by more than any stated margin, and it's otherwise too close to tell if one is within that margin. Signs are counted likewise. A percentage is null where the mean size is within the margin. Agreement between methods doesn't show that they're right.", "quantities": [{"quantity": "the share of its energy that the projectile takes away, in %", "methods_and_checks": ["Each value is from one trajectory of a neutral atom into a slab at rest, by Born–Oppenheimer dynamics in VASP in the functional that is named. It hasn't been checked against measurements. The periodic cells are small, which can change what leaves and the damage. Such cells were tested against much larger ones with Ar, on a learned potential. Where either cell lost an atom off its top, both lost as many in about 70%. The counts of broken bonds differed by 28% of their mean. Bonds are judged by distance."], "members": [{"member": "5 eV", "note": "In r²SCAN: The H is reflected, and keeps 4.28 eV (85.6% of its energy). Nothing else leaves within 94 fs. No bond is left broken or new.", "r²SCAN": 85.6}, {"member": "25 eV", "note": "In r²SCAN: The H is reflected, and keeps 22.01 eV (88.1% of its energy). Nothing else leaves within 95 fs. No bond is left broken or new.", "r²SCAN": 88.1}]}, {"quantity": "the projectile's greatest depth beneath the host's highest atom, in Å", "methods_and_checks": ["Each value is from one trajectory of a neutral atom into a slab at rest, by Born–Oppenheimer dynamics in VASP in the functional that is named. It hasn't been checked against measurements."], "members": [{"member": "5 eV", "r²SCAN": -1.15}, {"member": "25 eV", "r²SCAN": -0.67}]}, {"quantity": "the greatest kinetic energy of any of the slab's atoms, in eV", "methods_and_checks": ["Each value is from one trajectory of a neutral atom into a slab at rest, by Born–Oppenheimer dynamics in VASP in the functional that is named. It hasn't been checked against measurements."], "members": [{"member": "5 eV", "r²SCAN": 0.25}, {"member": "25 eV", "r²SCAN": 2.54}]}, {"quantity": "the potential energy at the step with the greatest force on the projectile, in eV", "methods_and_checks": ["Single points in VASP on structures from one r²SCAN trajectory for each member, counted from the slab at rest and the projectile far away. All the methods share those structures, and what an impact leaves is partly chance, so their agreement doesn't make a jump between members a trend. No such energy has been checked against a measurement."], "members": [{"member": "5 eV", "r²SCAN": 2.35, "r²SCAN+rVV10": 2.32, "PBEsol": 2.21, "RPBE": 2.56, "HSE06": 2.52}, {"member": "25 eV", "r²SCAN": 21.27, "r²SCAN+rVV10": 21.25, "PBEsol": 21.0, "RPBE": 21.46}], "agreement": {"margin": 0.2, "all methods": {"on_each_member's_sign": {"agree": 2, "disagree": 0}, "on_each_pair's_order": {"agree": 1, "disagree": 0}}, "r²SCAN+rVV10 against r²SCAN": {"on_each_member's_sign": {"agree": 2, "disagree": 0}, "on_each_pair's_order": {"agree": 1, "disagree": 0}, "mean_difference": -0.025, "mean_absolute_difference_as_percent_of_the_mean_size": 0.2, "mean_absolute_difference_in_changes_between_members_as_percent_of_their_mean_size": 0.1}, "PBEsol against r²SCAN": {"on_each_member's_sign": {"agree": 2, "disagree": 0}, "on_each_pair's_order": {"agree": 1, "disagree": 0}, "mean_difference": -0.205, "mean_absolute_difference_as_percent_of_the_mean_size": 1.7, "mean_absolute_difference_in_changes_between_members_as_percent_of_their_mean_size": 0.7}, "RPBE against r²SCAN": {"on_each_member's_sign": {"agree": 2, "disagree": 0}, "on_each_pair's_order": {"agree": 1, "disagree": 0}, "mean_difference": 0.2, "mean_absolute_difference_as_percent_of_the_mean_size": 1.7, "mean_absolute_difference_in_changes_between_members_as_percent_of_their_mean_size": 0.1}}}]}